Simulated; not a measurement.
{"material": "Im-3m W(110) on F-43m BP(110)", "family": "metals on semiconductors and insulators", "design": {"substrate": "BP", "film": "W", "fit": 1}, "method": "One abrupt interface between two stoichiometric slabs in vacuum, at 0 K, with the film strained to the substrate. Indices are on the axes of each space group's standard setting. Each crystal was relaxed beforehand in r²SCAN+rVV10 in VASP. The learned potential PET-MAD ranked its faces and endings, and with D3 chose the arrangement, and but for magnetic metals and some other magnets set the film's thinning and inner displacements and each slab's far face, which DFT holds as they are. r²SCAN+rVV10 in our DFT code (PAW, 480 eV, dipole correction) relaxed up to 6 Å on each side of the interface, and the same atoms of each slab alone, for up to three pairs of endings. The values are those of the pair with the highest work of separation less the cost of its two cuts, which is the potential's less what the bare slabs gain in DFT. Band edges are those of the unstrained bulk crystals in HSE06, plus any spin–orbit shift from r²SCAN in VASP, lined up by the atoms' potentials in each slab's middle, and followed to the interface along any field there.", "check_against_measurements": {"summary": "The barriers were compared with published measurements on 249 pairs, whatever face was measured and with a pair's two barriers related by its measured gap, and were 0.45 eV off for electrons and 0.53 for holes (root mean square), with the largest misses on wide gaps. Their differences between two substrates under one metal beat predicting none, though for electrons only narrowly without the gaps of over 5 eV, but those between two metals on one substrate didn't: they were 0.44 eV off against 0.38, though 70% of those measured at 0.2 eV or more had the right sign. The works were compared with those of 62 pairs, mostly from liquid drops on ceramics or glass and then raised by 28% (the median by which the solid metals' calculated surface energies exceed their liquids' measured surface tensions), and were 0.76 J/m² too high on average, most of all on nitrides, SiC and diamond, and their differences were worse than predicting none (1.04 against 0.54 J/m²). The dipole is unchecked. Where two metals' barriers were calculated to differ by 0.65 eV or more, the measured difference was typically a third of that, so a ranking of metals is the calculation's, and may not hold in real contacts. The 25 electron barriers that were calculated at 0.6 eV or less, with 1.5 eV or more for holes, were 0.5 eV too low on average. About a fifth of the library was added after this comparison: most of its magnets, ordered alloys and semimetals, every crystal of over 24 atoms, and those with Pr, Nd or a noble gas. Eleven electron barriers with those metals, seven of them Cr's, were then 0.77 eV off, or 0.43 without Cr on BN, which was 2.2 eV too low. Three more were stopped unfinished.", "properties": {"electron barrier": {"bar": "missed, with an error in a change of substrate of 0.63 eV, against a bar of 0.40 and 1.31 for predicting no change", "least_change_taken_as_resolved": "0.65 eV"}, "hole barrier": {"bar": "missed, with an error in a change of substrate of 0.80 eV, against a bar of 0.40 and 1.71 for predicting no change", "least_change_taken_as_resolved": "0.8 eV"}}, "failed": {"a barrier's change between two metals on one substrate": "an error of 0.44 eV, against a bar of 0.40 and 0.38 for predicting no change", "work of separation": "an error in a change of 1.04 J/m², against a bar of 0.45 and 0.54 for predicting no change"}}, "warnings": ["Nothing tests how far the two crystals would react in time, or whether this interface could be grown. Other faces, endings or oxygen contents can give very different values."], "caution": "Some of these results are doubtful; see the notes after them.", "substrate": {"formula": "BP", "space_group": "F-43m", "lattice_lengths_A": [4.527, 4.527, 4.527], "face": "(110)", "cells_in_the_ending": 1, "outer_planes_before_relaxing": "BP, BP at 1.6 Å", "on_the_relaxed_bare_face": "each element's outermost atom lies at a depth of 0.0 Å for P and 0.5 Å for B", "hse06_gap_eV": 1.95, "r2scan_rvv10_gap_without_spin_orbit_coupling_eV": 1.38, "spin_orbit_coupling_included": false, "bare_ionisation_energy_eV": 6.09, "bare_electron_affinity_eV": 4.14}, "film": {"formula": "W", "space_group": "Im-3m", "lattice_lengths_A": [3.159, 3.159, 3.159], "face": "(110)", "cells_in_the_ending": 1, "outer_planes_before_relaxing": "W, W at 2.2 Å", "note": "The lattice lengths are the unstrained crystal's, and the bare levels the strained film's.", "bare_work_function_eV": 4.9}, "fit": "2 cells of W(110) on 1 of BP(110), with [001] along [1-10], in 14.5 Å² and 40 atoms; the film is strained by +1.3% and +1.3% in the plane and −0.9% along its normal", "values": {"electron_barrier_eV": 0.85, "hole_barrier_eV": 1.1, "work_of_separation_J_per_m2": 3.89, "shortest_distance_across_A": 2.22, "interface_dipole_eV": -0.09}, "standard_errors": {}, "definitions": {"electron_barrier_eV": "The substrate's conduction edge less the Fermi level.", "hole_barrier_eV": "The Fermi level less the substrate's valence edge.", "work_of_separation_J_per_m2": "The energy to part the interface into two relaxed slabs, with the film still strained.", "shortest_distance_across_A": "The shortest distance between an atom of the substrate and one of the film.", "interface_dipole_eV": "How far joining raises the film's levels against the substrate's, from where a common vacuum level puts them."}, "search": ["the learned potential PET-MAD, with D3's dispersion, relaxed 32 placings, and has a work of separation of 4.10 J/m² for this one", "BP ends, before relaxing and in one cell of its face, in BP, BP at 1.6 Å"], "other_endings": [], "bonding": "shortest distance across 2.22 Å (W–B, the film's atom first); contacts within 1.17 times their covalent radii and 0.7 Å of both atoms' shortest: W–B 20.7 per nm² at 2.22–2.87 Å, W–P 20.7 per nm² at 2.57–2.66 Å", "structure": {"cell_A": [[3.201, 0.0, 0.0], [0.0, 4.527, 0.0], [0.0, 0.0, 48.0]], "symbols": "B P B P B P B P B P B P B P B P B P B P B P B P B P B P W W W W W W W W W W W W", "substrate_atoms": 28, "positions_from_the_learned_potential_A": [[1.6, 2.03, 7.54], [0.0, 1.09, 7.07], [0.0, 0.0, 8.79], [1.6, 3.43, 8.81], [1.6, 2.26, 10.42], [0.0, 1.13, 10.41], [0.0, 0.0, 12.01], [1.6, 3.4, 12.01], [1.6, 2.26, 13.62], [0.0, 1.13, 13.62], [0.0, 0.0, 15.22], [1.6, 3.4, 15.22], [1.6, 2.26, 16.82], [0.0, 1.13, 16.82], [0.0, 0.0, 18.42], [1.6, 3.4, 18.42], [1.6, 2.26, 20.02], [0.0, 1.13, 20.02], [0.0, 0.0, 21.62], [1.6, 3.4, 21.62], [1.6, 2.26, 23.21], [3.2, 1.13, 23.21], [3.2, 4.52, 24.81], [1.6, 3.4, 24.81], [1.6, 2.25, 26.4], [3.2, 1.14, 26.41], [3.2, 0.05, 27.98], [1.6, 3.36, 28.03], [1.62, 3.73, 40.93], [0.01, 3.74, 38.8], [1.61, 3.74, 36.6], [0.01, 3.74, 34.38], [1.61, 3.74, 32.21], [0.01, 3.74, 30.03], [0.02, 1.47, 40.93], [1.61, 1.47, 38.8], [0.01, 1.48, 36.6], [1.61, 1.48, 34.38], [0.01, 1.47, 32.13], [1.62, 1.53, 29.94]], "relaxed_positions_A": [[1.6, 2.03, 7.54], [0.0, 1.09, 7.07], [0.0, 0.0, 8.79], [1.6, 3.43, 8.81], [1.6, 2.26, 10.42], [0.0, 1.13, 10.41], [0.0, 0.0, 12.01], [1.6, 3.4, 12.01], [1.6, 2.26, 13.62], [0.0, 1.13, 13.62], [0.0, 0.0, 15.22], [1.6, 3.4, 15.22], [1.6, 2.26, 16.82], [0.0, 1.13, 16.82], [0.0, 0.0, 18.42], [1.6, 3.4, 18.42], [1.6, 2.26, 20.02], [0.0, 1.13, 20.02], [0.0, 0.0, 21.62], [1.6, 3.4, 21.62], [1.6, 2.27, 23.22], [3.2, 1.14, 23.22], [3.2, 4.54, 24.82], [1.6, 3.41, 24.82], [1.6, 2.27, 26.41], [3.2, 1.15, 26.42], [3.19, 0.1, 28.02], [1.6, 3.38, 28.05], [1.62, 3.64, 40.92], [0.02, 3.64, 38.79], [1.62, 3.64, 36.58], [0.02, 3.65, 34.37], [1.62, 3.67, 32.2], [0.02, 3.71, 30.04], [0.02, 1.37, 40.92], [1.62, 1.38, 38.79], [0.02, 1.38, 36.58], [1.62, 1.39, 34.38], [0.02, 1.4, 32.13], [1.63, 1.49, 29.92]], "largest_force_eV_per_A": 0.021}, "notes_on_the_results": {"known_limit": "Against measurements of liquid metals on crystals with a gap, this method's works of separation did worse than predicting no change. They are those of ideal, clean faces, and can be many times the measured ones, above all on diamond, SiC and nitrides. Our DFT code often warns that a k-mesh, which is shifted off Γ, lacks the crystal's symmetry. For 107 bulk crystals with that warning, the HSE06 gaps were within 0.1 eV of VASP's. Its effect on the slabs is untested. "}, "run_times": ["structure search with the learned potential PET-MAD and D3 (40 atoms): 77 s on 16 vCPUs (Intel Xeon).", "r²SCAN+rVV10 potentials and edges of a bulk crystal in our DFT code (2 atoms): 6 s on 16 vCPUs (Intel Xeon).", "HSE06 band edges of a bulk crystal in our DFT code (2 atoms): 7 s on 16 vCPUs (Intel Xeon).", "r²SCAN+rVV10 relaxation of a slab in our DFT code, 3 runs (12 to 40 atoms): 22 to 106 s each on 16 vCPUs (AMD EPYC).", "r²SCAN+rVV10 single point of a slab in our DFT code, 3 runs (12 to 40 atoms): 22 to 78 s each on 16 vCPUs (AMD EPYC)."]}